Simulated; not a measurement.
{"formula": "Ca2Ta2O7", "space_group": "Cmc2_1", "property": "effective masses", "method": {"name": "r²SCAN without spin–orbit coupling or phonons, as the bare bands' conductivity masses, averaged over each edge's carriers at 300 K", "program": "The DFT code and BoltzTraP2 26.3.1", "known_error": "In our tests against HSE06 with spin–orbit coupling, r²SCAN's mean masses were 8% off for the electrons of 12 semiconductors and 13% off for the holes of nine, which were mostly too light."}, "notes": ["A carrier's mass is the harmonic mean over directions.", "The distance to the next band is the least at one k-point, among the states within 0.1 eV of the edge.", "Values are capped at 50 mₑ. A heavier mass is only rough, and the interpolation's noise can make it far too light.", "Coordinates of k are in the reciprocal axes of the conventional cell.", "The remaining notes are on the crystal's structure and ground state.", "In a wide-gap oxide of Ti, V, Nb, Ta, Mo or W, the gap in r²SCAN is typically 0 to 15% below the measured edge of absorption, by our tests."], "structure": {"cell": {"a": 3.902, "b": 26.639, "c": 5.546}, "sites": [["Ca", "4a", 0, 0.0557, 0], ["Ca", "4a", 0, 0.2164, 0.4353], ["Ta", "4a", 0, 0.34, 0.4627], ["Ta", "4a", 0, 0.4458, 0.9771], ["O", "4a", 0, 0.0443, 0.4724], ["O", "4a", 0, 0.148, 0.9757], ["O", "4a", 0, 0.2864, 0.6836], ["O", "4a", 0, 0.2981, 0.194], ["O", "4a", 0, 0.3906, 0.766], ["O", "4a", 0, 0.4104, 0.2812], ["O", "4a", 0, 0.488, 0.6679]], "relaxed_in": "r²SCAN", "starting_structure": "a guess, made by putting other elements into another crystal's structure, and relaxing or resizing it with learned potentials"}, "values": {"electron_mass_mₑ": 0.81, "electron_masses_by_direction_mₑ": {"along a": 0.4, "along c": 1.2, "along b": 2.4}, "electron_density_of_states_mass_mₑ": 0.92, "effective_density_of_conduction_states_at_300_K_per_cm3": 2.2e+19, "conduction_bottom_at": "Γ", "distance_to_the_next_conduction_band_eV": 0.33, "hole_mass_mₑ": 3.0, "hole_masses_by_direction_mₑ": {"along a": 1.2, "along c": 5.7, "along b": "over 50"}, "hole_density_of_states_mass_mₑ": 4.7, "effective_density_of_valence_states_at_300_K_per_cm3": 2.6e+20, "valence_top_at": "zone-boundary point k = (0.5, 0.5, 0)", "distance_to_the_next_valence_band_eV": 0.0}, "ground_state": {"method": "r²SCAN", "program": "dft", "energy_above_hull_meV_per_atom": 20, "magnetic_order": "none"}, "notes_on_the_results": {"notes": ["Holes, whose edge lies at the zone-boundary point k = (0.5, 0.5, 0): 1.22 mₑ along a, 5.66 along c and 78 along b, with a harmonic mean of 2.97. Their density-of-states mass, with all bands and valleys, is 4.74 mₑ. At the edge's own wavevector, the next band lies 0.05 eV lower. Among the states within 0.1 eV of the edge, that vertical distance falls to zero.", "The remaining notes are on the crystal's structure and ground state.", "The crystal lies 20 meV per atom above another structure of this formula, one built by analogy with a form of Ca₂Nb₂O₇, in space group P2_1."]}, "run_times": {"this_property": ["r²SCAN single point with band energies, 5 runs (22 atoms, 40 k-points): from 17 s (bands at 54 k-points) to 43 s (bands at 320 k-points) on 16 vCPUs (AMD EPYC), summing to 2.4 min.", "r²SCAN single point with band energies (22 atoms, 40 k-points, bands at 1 k-point): 20 s on 4 vCPUs (AMD EPYC).", "BoltzTraP2, band interpolation and Boltzmann transport (22 atoms, 10 bands, 216 irreducible k-points): 8 s on 4 vCPUs (AMD EPYC).", "Together these used 39 vCPU-minutes."]}}